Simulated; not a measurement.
{"material": "Pnma YF₃(010) on Fm-3m SrS(100)", "family": "junctions of semiconductors and insulators", "design": {"substrate": "SrS", "film": "YF3", "fit": 1}, "method": "One abrupt interface between two stoichiometric slabs in vacuum, at 0 K, with the film strained to the substrate. Indices are on the axes of each space group's standard setting. Each crystal was relaxed beforehand in r²SCAN+rVV10 in VASP. The learned potential PET-MAD ranked its faces and endings, and with D3 chose the arrangement, and but for magnetic metals and some other magnets set the film's thinning and inner displacements and each slab's far face, which DFT holds as they are. r²SCAN+rVV10 in our DFT code (PAW, 480 eV, dipole correction) relaxed up to 6 Å on each side of the interface, and the same atoms of each slab alone, for up to three pairs of endings. The values are those of the pair with the highest work of separation less the cost of its two cuts, which is the potential's less what the bare slabs gain in DFT. Band edges are those of the unstrained bulk crystals in HSE06, plus any spin–orbit shift from r²SCAN in VASP, lined up by the atoms' potentials in each slab's middle, and followed to the interface along any field there.", "check_against_measurements": {"summary": "The valence offsets were compared with published measurements on 103 pairs, whatever face was measured, and the conduction offsets on 40, many of them derived from measured gaps. They were 0.91 and 0.93 eV off (root mean square). Half of the valence offsets were within 0.38 eV, but 19 missed by over 1 eV, and the worst by 3.9 eV. Sorted afterwards, those with a face that is said to be made neutral by a partly filled plane, or with a warning of a field, did no better than predicting no change, and those with a gap of over 6 eV were about 1.2 eV off. The work and the dipole are unchecked. About a fifth of the library was added after this comparison: most of its magnets, ordered alloys and semimetals, every crystal of over 24 atoms, and those with Pr, Nd or a noble gas.", "properties": {"valence offset": {"bar": "missed, with a mean error in a change of 0.92 eV, against a bar of 0.35 and 1.76 for predicting no change", "least_change_taken_as_resolved": "0.95 eV"}, "conduction offset": {"bar": "missed, with a mean error in a change of 0.70 eV, against a bar of 0.35 and 1.42 for predicting no change", "least_change_taken_as_resolved": "0.95 eV"}}}, "known_limit": "Our DFT code often warns that a k-mesh, which is shifted off Γ, lacks the crystal's symmetry. For 107 bulk crystals with that warning, the HSE06 gaps were within 0.1 eV of VASP's. Its effect on the slabs is untested.", "warnings": ["Nothing tests how far the two crystals would react in time, or whether this interface could be grown. Other faces, endings or oxygen contents can give very different values."], "substrate": {"formula": "SrS", "space_group": "Fm-3m", "lattice_lengths_A": [6.025, 6.025, 6.025], "face": "(100)", "cells_in_the_ending": 1, "outer_planes_before_relaxing": "SrS, SrS at 3.0 Å", "on_the_relaxed_bare_face": "each element's outermost atom lies at a depth of 0.0 Å for S and 0.0 Å for Sr", "hse06_gap_eV": 3.42, "r2scan_rvv10_gap_without_spin_orbit_coupling_eV": 2.86, "spin_orbit_coupling_included": true, "bare_ionisation_energy_eV": 5.1, "bare_electron_affinity_eV": 1.68}, "film": {"formula": "YF3", "space_group": "Pnma", "lattice_lengths_A": [6.37, 6.835, 4.34], "face": "(010)", "cells_in_the_ending": 1, "outer_planes_before_relaxing": "F₂, Y₂F₂ at 1.3 Å, F₂ at 2.6 Å", "on_the_relaxed_bare_face": "each element's outermost atom lies at a depth of 0.0 Å for F and 1.3 Å for Y", "note": "The lattice lengths are the unstrained crystal's, and the bare levels the strained film's.", "hse06_gap_eV": 10.31, "r2scan_rvv10_gap_without_spin_orbit_coupling_eV": 8.72, "spin_orbit_coupling_included": true, "bare_ionisation_energy_eV": 10.81, "bare_electron_affinity_eV": 0.5}, "fit": "2 cells of YF₃(010) on 3 of SrS(100), with [001] along [011], in 54.4 Å² and 132 atoms; the film is strained by +0.3% and −1.8% in the plane and +0.6% along its normal", "values": {"valence_offset_eV": -5.59, "conduction_offset_eV": 1.3, "work_of_separation_J_per_m2": 0.49, "shortest_distance_across_A": 2.5, "interface_dipole_eV": 0.12, "alignment": "straddling (type I), with the lower conduction edge in SrS and the higher valence edge in SrS"}, "standard_errors": {}, "definitions": {"valence_offset_eV": "The film's valence edge less the substrate's.", "conduction_offset_eV": "The film's conduction edge less the substrate's.", "work_of_separation_J_per_m2": "The energy to part the interface into two relaxed slabs, with the film still strained.", "shortest_distance_across_A": "The shortest distance between an atom of the substrate and one of the film.", "interface_dipole_eV": "How far joining raises the film's levels against the substrate's, from where a common vacuum level puts them."}, "search": ["the learned potential PET-MAD, with D3's dispersion, relaxed 32 placings, and has a work of separation of 0.62 J/m² for this one", "SrS ends, before relaxing and in one cell of its face, in SrS, SrS at 3.0 Å", "YF₃ ends, before relaxing and in one cell of its face, in F₂, Y₂F₂ at 1.3 Å, F₂ at 2.6 Å"], "other_endings": [], "bonding": "shortest distance across 2.50 Å (F–Sr, the film's atom first); contacts within 1.17 times their covalent radii and 0.7 Å of both atoms' shortest: F–Sr 5.5 per nm² at 2.50–2.71 Å", "structure": {"cell_A": [[4.26, 0.0, 0.0], [0.0, 12.781, 0.0], [0.0, 0.0, 50.4]], "symbols": "Sr S Sr S Sr S Sr S Sr S Sr S Sr S Sr S Sr S Sr S Sr S Sr S Sr S Sr S Sr S Sr S Sr S Sr S F F Y Y F F F F F F Y Y F F F F F F Y Y F F F F F F Y Y F F F F F F Y Y F F F F F F Y Y F F F F F F Y Y F F F F F F Y Y F F F F F F Y Y F F F F F F Y Y F F F F F F Y Y F F F F F F Y Y F F F F", "substrate_atoms": 36, "positions_from_the_learned_potential_A": [[2.13, 2.13, 6.6], [0.0, 4.26, 6.56], [0.0, 0.0, 9.55], [2.13, 2.13, 9.56], [2.13, 2.13, 12.57], [0.0, 0.0, 12.57], [0.0, 0.0, 15.58], [2.13, 2.13, 15.58], [2.13, 2.12, 18.63], [0.0, 0.01, 18.59], [0.03, 0.0, 21.69], [2.07, 2.17, 21.6], [2.13, 6.39, 6.6], [0.0, 8.52, 6.56], [0.0, 4.26, 9.55], [2.13, 6.39, 9.56], [2.13, 6.39, 12.57], [-0.0, 4.26, 12.57], [-0.0, 4.26, 15.58], [2.13, 6.39, 15.58], [2.14, 6.39, 18.61], [0.0, 4.26, 18.54], [4.26, 4.27, 21.53], [2.16, 6.38, 21.59], [2.13, 10.65, 6.6], [0.0, 0.0, 6.56], [0.0, 8.52, 9.55], [2.13, 10.65, 9.56], [2.13, 10.65, 12.57], [-0.0, 8.52, 12.57], [-0.0, 8.52, 15.58], [2.13, 10.65, 15.58], [2.14, 10.66, 18.63], [0.01, 8.51, 18.55], [4.26, 8.51, 21.56], [2.19, 10.64, 21.58], [1.65, 2.61, 43.84], [2.67, 5.81, 43.84], [2.88, 1.25, 42.57], [1.44, 4.44, 42.57], [3.64, 3.5, 42.6], [0.68, 6.7, 42.6], [2.71, 5.76, 41.25], [1.61, 2.57, 41.25], [3.72, 1.48, 40.41], [0.61, 4.67, 40.41], [3.5, 5.98, 39.11], [0.82, 2.79, 39.11], [2.88, 3.75, 39.11], [1.45, 0.56, 39.11], [0.61, 4.68, 37.83], [3.71, 1.49, 37.83], [1.58, 2.58, 36.95], [2.74, 5.77, 36.95], [2.96, 1.28, 35.67], [1.37, 4.48, 35.67], [3.58, 3.51, 35.67], [0.75, 6.7, 35.67], [2.74, 5.77, 34.39], [1.58, 2.58, 34.39], [3.72, 1.49, 33.51], [0.61, 4.68, 33.51], [3.5, 5.98, 32.23], [0.83, 2.78, 32.23], [2.88, 3.75, 32.23], [1.45, 0.56, 32.23], [0.61, 4.68, 30.95], [3.71, 1.49, 30.95], [1.58, 2.58, 30.07], [2.74, 5.77, 30.07], [2.96, 1.3, 28.82], [1.36, 4.48, 28.79], [3.57, 3.53, 28.76], [0.75, 6.7, 28.76], [2.73, 5.77, 27.44], [1.58, 2.61, 27.47], [3.73, 1.52, 26.62], [0.58, 4.68, 26.53], [3.54, 6.02, 25.27], [0.79, 2.76, 25.29], [2.81, 3.71, 25.21], [1.53, 0.56, 25.38], [0.47, 4.6, 23.95], [3.87, 1.24, 24.01], [1.65, 9.0, 43.84], [2.67, 12.2, 43.84], [2.88, 7.64, 42.57], [1.44, 10.83, 42.57], [3.64, 9.89, 42.6], [0.68, 0.31, 42.6], [2.71, 12.15, 41.25], [1.61, 8.96, 41.25], [3.72, 7.87, 40.41], [0.61, 11.06, 40.41], [3.5, 12.37, 39.11], [0.82, 9.18, 39.11], [2.88, 10.14, 39.11], [1.45, 6.95, 39.11], [0.61, 11.07, 37.83], [3.71, 7.88, 37.83], [1.58, 8.97, 36.95], [2.74, 12.16, 36.95], [2.96, 7.67, 35.67], [1.37, 10.87, 35.67], [3.58, 9.9, 35.67], [0.75, 0.31, 35.67], [2.74, 12.16, 34.39], [1.58, 8.97, 34.39], [3.72, 7.88, 33.51], [0.61, 11.07, 33.51], [3.5, 12.37, 32.23], [0.83, 9.17, 32.23], [2.88, 10.14, 32.23], [1.45, 6.95, 32.23], [0.61, 11.07, 30.95], [3.71, 7.88, 30.95], [1.58, 8.97, 30.07], [2.74, 12.16, 30.07], [2.96, 7.66, 28.81], [1.37, 10.87, 28.85], [3.57, 9.89, 28.77], [0.75, 0.33, 28.78], [2.76, 12.17, 27.55], [1.57, 8.95, 27.51], [3.73, 7.86, 26.59], [0.63, 11.09, 26.69], [3.53, 12.37, 25.46], [0.8, 9.24, 25.41], [2.84, 10.14, 25.38], [1.51, 6.96, 25.24], [0.48, 11.11, 24.12], [3.88, 7.98, 24.0]], "relaxed_positions_A": [[2.13, 2.13, 6.6], [0.0, 4.26, 6.56], [0.0, 0.0, 9.55], [2.13, 2.13, 9.56], [2.13, 2.13, 12.57], [0.0, 0.0, 12.57], [0.0, 0.0, 15.58], [2.13, 2.13, 15.58], [2.13, 2.12, 18.61], [0.0, 0.01, 18.62], [0.03, 0.0, 21.63], [2.06, 2.18, 21.66], [2.13, 6.39, 6.6], [0.0, 8.52, 6.56], [0.0, 4.26, 9.55], [2.13, 6.39, 9.56], [2.13, 6.39, 12.57], [0.0, 4.26, 12.57], [0.0, 4.26, 15.58], [2.13, 6.39, 15.58], [2.14, 6.39, 18.59], [0.0, 4.26, 18.56], [4.26, 4.27, 21.5], [2.18, 6.37, 21.67], [2.13, 10.65, 6.6], [0.0, 0.0, 6.56], [0.0, 8.52, 9.55], [2.13, 10.65, 9.56], [2.13, 10.65, 12.57], [0.0, 8.52, 12.57], [0.0, 8.52, 15.58], [2.13, 10.65, 15.58], [2.14, 10.66, 18.61], [0.01, 8.51, 18.57], [4.26, 8.51, 21.52], [2.19, 10.63, 21.59], [1.64, 2.61, 43.79], [2.66, 5.81, 43.79], [2.87, 1.24, 42.51], [1.43, 4.44, 42.51], [3.63, 3.5, 42.55], [0.67, 6.7, 42.55], [2.7, 5.76, 41.2], [1.6, 2.57, 41.2], [3.71, 1.48, 40.35], [0.6, 4.67, 40.35], [3.49, 5.98, 39.06], [0.81, 2.79, 39.06], [2.87, 3.75, 39.05], [1.44, 0.56, 39.05], [0.6, 4.68, 37.77], [3.7, 1.49, 37.77], [1.57, 2.58, 36.89], [2.73, 5.77, 36.89], [2.94, 1.28, 35.61], [1.35, 4.48, 35.61], [3.56, 3.51, 35.61], [0.74, 6.7, 35.61], [2.73, 5.77, 34.33], [1.57, 2.58, 34.33], [3.7, 1.49, 33.45], [0.6, 4.68, 33.45], [3.49, 5.98, 32.17], [0.82, 2.78, 32.18], [2.87, 3.75, 32.17], [1.44, 0.56, 32.17], [0.6, 4.68, 30.9], [3.7, 1.49, 30.9], [1.57, 2.58, 30.01], [2.73, 5.77, 30.01], [2.93, 1.3, 28.74], [1.36, 4.47, 28.7], [3.56, 3.52, 28.73], [0.73, 6.69, 28.73], [2.72, 5.77, 27.4], [1.58, 2.6, 27.42], [3.73, 1.52, 26.6], [0.55, 4.68, 26.5], [3.52, 6.03, 25.18], [0.77, 2.76, 25.21], [2.79, 3.72, 25.18], [1.52, 0.56, 25.38], [0.46, 4.6, 23.94], [3.86, 1.24, 24.0], [1.64, 9.0, 43.79], [2.66, 12.2, 43.79], [2.87, 7.64, 42.51], [1.43, 10.83, 42.51], [3.63, 9.89, 42.55], [0.67, 0.31, 42.55], [2.7, 12.15, 41.2], [1.6, 8.96, 41.2], [3.71, 7.87, 40.35], [0.6, 11.06, 40.35], [3.49, 12.37, 39.06], [0.81, 9.18, 39.06], [2.87, 10.14, 39.05], [1.44, 6.95, 39.05], [0.6, 11.07, 37.77], [3.7, 7.88, 37.77], [1.57, 8.97, 36.89], [2.73, 12.16, 36.89], [2.94, 7.67, 35.61], [1.35, 10.87, 35.61], [3.56, 9.9, 35.61], [0.74, 0.31, 35.61], [2.73, 12.16, 34.33], [1.57, 8.97, 34.33], [3.7, 7.88, 33.45], [0.6, 11.07, 33.45], [3.49, 12.37, 32.17], [0.82, 9.17, 32.18], [2.87, 10.14, 32.17], [1.44, 6.95, 32.17], [0.6, 11.07, 30.9], [3.7, 7.88, 30.9], [1.57, 8.97, 30.01], [2.73, 12.16, 30.01], [2.94, 7.65, 28.73], [1.37, 10.85, 28.78], [3.57, 9.88, 28.75], [0.74, 0.32, 28.75], [2.75, 12.16, 27.52], [1.56, 8.94, 27.48], [3.73, 7.86, 26.56], [0.61, 11.09, 26.67], [3.52, 12.37, 25.42], [0.79, 9.24, 25.35], [2.82, 10.14, 25.39], [1.49, 6.96, 25.23], [0.48, 11.11, 24.12], [3.86, 8.0, 23.99]], "largest_force_eV_per_A": 0.023}, "run_times": ["structure search with the learned potential PET-MAD and D3 (132 atoms): 402 s on 16 vCPUs (AMD EPYC).", "r²SCAN+rVV10 potentials and edges of a bulk crystal in our DFT code, 2 runs (2 to 16 atoms): 4 to 5 s each on 16 vCPUs (AMD EPYC).", "HSE06 band edges of a bulk crystal in our DFT code, 2 runs (2 to 16 atoms): 4 to 9 s each on 16 vCPUs (AMD EPYC, Intel Xeon).", "r²SCAN+rVV10 relaxation of a slab in our DFT code, 3 runs (36 to 132 atoms): 27 to 450 s each on 16 vCPUs (AMD EPYC, Intel Xeon).", "r²SCAN+rVV10 single point of a slab in our DFT code, 3 runs (36 to 132 atoms): 33 to 664 s each on 16 vCPUs (AMD EPYC, Intel Xeon)."]}